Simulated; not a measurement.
{"series": "Adsorption of the disubstituted silanes, SiH2X2, on fluorinated rutile TiO₂(110), with 5.2 terminal F and 5.2 bridging F per nm²", "what_changes": "the group X", "about": "These values are gathered from the members' own records, and the series may have further members that aren't given here. A pair of members is compared in the methods that have both. The methods disagree on it if two put it in opposite orders, each by more than any stated margin, and it's otherwise too close to tell if one is within that margin. Signs are counted likewise. A percentage is null where the mean size is within the margin. Agreement between methods doesn't show that they're right.", "quantities": [{"quantity": "adsorption energy, in eV", "methods_and_checks": ["Plane-wave PAW DFT, with one adsorbate in a periodic slab's cell. A learned potential proposed the poses, r²SCAN+rVV10 relaxed the best, and the other functionals took its lowest structure, which they relaxed again on metals and left as it was elsewhere, so another form may be lower in them. Each value is for the lowest structure found in which the adsorbate stays whole, counted from the clean slab and the free adsorbate, and is negative for binding. A member that reacted in every start, or in effect in its lowest structure, is missing. Reactions weren't searched for and no barrier was calculated, so a member with no remark on a lower product may be only metastable too. Members can also differ in their cell, as each one's coverage shows, and unlike surfaces in their slab's thickness and in how fully they're ended."], "members": [{"member": "SiH2Cl2", "note": "0.9 per nm²; no bond to the surface; counted from a metastable form of the clean slab; the search also met a lower product of a reaction, at -1.88 eV in r²SCAN+rVV10; that product may have a partly filled band, so its energy may depend more than usual on the coverage; its class is unchecked against measurements; its own record has a doubt", "r²SCAN+rVV10": -0.34, "rev-vdW-DF2": -0.28, "RPBE-D3": -0.34, "HSE06-D3": -0.47, "ωB97M-V": -0.36}, {"member": "SiH2I2", "note": "0.9 per nm²; no bond to the surface; counted from a metastable form of the clean slab; the search also met a lower product of a reaction, at -1.90 eV in r²SCAN+rVV10; that product may have a partly filled band, so its energy may depend more than usual on the coverage; its class is unchecked against measurements; its own record has a doubt", "r²SCAN+rVV10": -0.43, "rev-vdW-DF2": -0.36, "RPBE-D3": -0.45, "HSE06-D3": -0.67}, {"member": "SiH2(NEt2)2", "note": "0.7 per nm²; no bond to the surface; counted from a metastable form of the clean slab; the search also met a lower product of a reaction, at -3.65 eV in r²SCAN+rVV10; that product may have a partly filled band, so its energy may depend more than usual on the coverage; its class is unchecked against measurements; its own record has a doubt", "r²SCAN+rVV10": -1.33, "rev-vdW-DF2": -1.26, "RPBE-D3": -1.37, "HSE06-D3": -1.02}, {"member": "SiH2(NHtBu)2", "note": "0.7 per nm²; no bond to the surface; counted from a metastable form of the clean slab; the search also met a lower product of a reaction, at -3.69 eV in r²SCAN+rVV10; that product may have a partly filled band, so its energy may depend more than usual on the coverage; its class is unchecked against measurements; its own record has a doubt", "r²SCAN+rVV10": -0.95, "rev-vdW-DF2": -0.93, "RPBE-D3": -1.02, "HSE06-D3": -0.74}], "agreement": {"margin": 0.05, "all methods": {"on_each_member's_sign": {"agree": 4, "disagree": 0}, "on_each_pair's_order": {"agree": 6, "disagree": 0}}, "rev-vdW-DF2 against r²SCAN+rVV10": {"on_each_member's_sign": {"agree": 4, "disagree": 0}, "on_each_pair's_order": {"agree": 6, "disagree": 0}, "mean_difference": 0.055, "mean_absolute_difference_as_percent_of_the_mean_size": 7.2, "mean_absolute_difference_in_changes_between_members_as_percent_of_their_mean_size": 4.6}, "RPBE-D3 against r²SCAN+rVV10": {"on_each_member's_sign": {"agree": 4, "disagree": 0}, "on_each_pair's_order": {"agree": 6, "disagree": 0}, "mean_difference": -0.0325, "mean_absolute_difference_as_percent_of_the_mean_size": 4.3, "mean_absolute_difference_in_changes_between_members_as_percent_of_their_mean_size": 6.6}, "HSE06-D3 against r²SCAN+rVV10": {"on_each_member's_sign": {"agree": 4, "disagree": 0}, "on_each_pair's_order": {"agree": 6, "disagree": 0}, "mean_difference": 0.0375, "mean_absolute_difference_as_percent_of_the_mean_size": 29.2, "mean_absolute_difference_in_changes_between_members_as_percent_of_their_mean_size": 57.0}}}]}